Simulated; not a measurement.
{"series": "The ideal strength of diamond-cubic Ge in tension along [1 0 0], by pressure", "what_changes": "the hydrostatic pressure", "about": "These values are gathered from the members' own records, and the series may have further members that aren't given here. A pair of members is compared in the methods that have both. The methods disagree on it if two put it in opposite orders, each by more than any stated margin, and it's otherwise too close to tell if one is within that margin. Signs are counted likewise. A percentage is null where the mean size is within the margin. Agreement between methods doesn't show that they're right.", "quantities": [{"quantity": "the peak stress, in GPa", "methods_and_checks": [{"for": ["-2 GPa", "4 GPa", "8 GPa"], "about": "The ideal strength is the first peak of the true stress against the engineering strain, along a path that keeps the cell's periodicity and the symmetry that the load leaves. It is an upper bound for a crystal with no defects, and real ones usually fail far below it. Each functional followed its own path in VASP 6.6.1 (a patched build), but any value of HSE06's is an estimate from a single point. Values of this sort haven't been checked against measurements."}, {"for": ["0 GPa"], "about": "The ideal strength is the first peak of the true stress against the engineering strain, along a path that keeps the cell's periodicity and the symmetry that the load leaves. It is an upper bound for a crystal with no defects, and real ones usually fail far below it. Each functional followed its own path in VASP 6.6.1 (a patched build), but any value of HSE06's is an estimate from a single point. On the cases calculated so far, the main method missed its check against published measurements, most of them taken from abstracts or at second hand: the limit in tension should be at least the strength of the best whiskers, nanowires and sheets, and was 2.4 times that at the median of 31 axes. But it was over 10% below in 5, mostly fcc metals along [1 1 0], whose measurements are themselves doubtful. Over all, the order was right in 84% of the pairs whose measurements differ by over 30%."}], "members": [{"member": "-2 GPa", "note": "HSE06's estimate is rough, since on its coarser k-mesh the same estimate of r²SCAN's own stress is 10% off.", "r2SCAN": 16.4, "PBEsol": 14.1, "RPBE": 11.8, "HSE06": 16.5}, {"member": "0 GPa", "note": "HSE06's estimate is rough, since on its coarser k-mesh the same estimate of r²SCAN's own stress is 14% off.", "r2SCAN": 18.1, "PBEsol": 15.4, "RPBE": 13.4, "HSE06": 18.8}, {"member": "4 GPa", "note": "HSE06's estimate is rough, since on its coarser k-mesh the same estimate of r²SCAN's own stress is 19% off.", "r2SCAN": 20.6, "PBEsol": 17.1, "RPBE": 15.7, "HSE06": 22.5}, {"member": "8 GPa", "note": "In r²SCAN the path becomes unstable at about 21.9% strain and 22.1 GPa, which is 98% of its highest stress, by a long elastic wave that runs along about (0.7, -0.7, 0) in x, y and z and moves the atoms along (0.7, 0.7, 0). Beyond that the crystal would leave this path. It may fail there, or turn into a less symmetric form that carries more, which wasn't followed. HSE06's estimate is rough, since on its coarser k-mesh the same estimate of r²SCAN's own stress is 15% off.", "r2SCAN": 22.5, "PBEsol": 18.4, "RPBE": 17.2, "HSE06": 23.1}], "agreement": {"margin": 0.2, "all methods": {"on_each_member's_sign": {"agree": 4, "disagree": 0}, "on_each_pair's_order": {"agree": 6, "disagree": 0}}, "PBEsol against r2SCAN": {"on_each_member's_sign": {"agree": 4, "disagree": 0}, "on_each_pair's_order": {"agree": 6, "disagree": 0}, "mean_difference": -3.15, "mean_absolute_difference_as_percent_of_the_mean_size": 16.2, "mean_absolute_difference_in_changes_between_members_as_percent_of_their_mean_size": 29.8}, "RPBE against r2SCAN": {"on_each_member's_sign": {"agree": 4, "disagree": 0}, "on_each_pair's_order": {"agree": 6, "disagree": 0}, "mean_difference": -4.88, "mean_absolute_difference_as_percent_of_the_mean_size": 25.1, "mean_absolute_difference_in_changes_between_members_as_percent_of_their_mean_size": 11.1}, "HSE06 against r2SCAN": {"on_each_member's_sign": {"agree": 4, "disagree": 0}, "on_each_pair's_order": {"agree": 6, "disagree": 0}, "mean_difference": 0.825, "mean_absolute_difference_as_percent_of_the_mean_size": 4.3, "mean_absolute_difference_in_changes_between_members_as_percent_of_their_mean_size": 26.4}}}, {"quantity": "the strain at the peak, in per cent", "methods_and_checks": [{"for": ["-2 GPa", "4 GPa", "8 GPa"], "about": "The ideal strength is the first peak of the true stress against the engineering strain, along a path that keeps the cell's periodicity and the symmetry that the load leaves. It is an upper bound for a crystal with no defects, and real ones usually fail far below it. Each functional followed its own path in VASP 6.6.1 (a patched build), but any value of HSE06's is an estimate from a single point. Values of this sort haven't been checked against measurements."}, {"for": ["0 GPa"], "about": "The ideal strength is the first peak of the true stress against the engineering strain, along a path that keeps the cell's periodicity and the symmetry that the load leaves. It is an upper bound for a crystal with no defects, and real ones usually fail far below it. Each functional followed its own path in VASP 6.6.1 (a patched build), but any value of HSE06's is an estimate from a single point. On the cases calculated so far, the main method missed its check against published measurements, most of them taken from abstracts or at second hand: the limit in tension should be at least the strength of the best whiskers, nanowires and sheets, and was 2.4 times that at the median of 31 axes. But it was over 10% below in 5, mostly fcc metals along [1 1 0], whose measurements are themselves doubtful. Over all, the order was right in 84% of the pairs whose measurements differ by over 30%."}], "members": [{"member": "-2 GPa", "note": "HSE06's estimate is rough, since on its coarser k-mesh the same estimate of r²SCAN's own stress is 10% off.", "r2SCAN": 27.5, "PBEsol": 25.0, "RPBE": 27.5}, {"member": "0 GPa", "note": "HSE06's estimate is rough, since on its coarser k-mesh the same estimate of r²SCAN's own stress is 14% off.", "r2SCAN": 25.0, "PBEsol": 23.7, "RPBE": 25.0}, {"member": "4 GPa", "note": "HSE06's estimate is rough, since on its coarser k-mesh the same estimate of r²SCAN's own stress is 19% off.", "r2SCAN": 25.0, "PBEsol": 22.5, "RPBE": 23.6}, {"member": "8 GPa", "note": "In r²SCAN the path becomes unstable at about 21.9% strain and 22.1 GPa, which is 98% of its highest stress, by a long elastic wave that runs along about (0.7, -0.7, 0) in x, y and z and moves the atoms along (0.7, 0.7, 0). Beyond that the crystal would leave this path. It may fail there, or turn into a less symmetric form that carries more, which wasn't followed. HSE06's estimate is rough, since on its coarser k-mesh the same estimate of r²SCAN's own stress is 15% off.", "r2SCAN": 23.5, "PBEsol": 21.4, "RPBE": 22.5}], "agreement": {"margin": 2.0, "all methods": {"on_each_member's_sign": {"agree": 4, "disagree": 0}, "on_each_pair's_order": {"agree": 2, "disagree": 0, "too_close_to_tell": 4}}, "PBEsol against r2SCAN": {"on_each_member's_sign": {"agree": 4, "disagree": 0}, "on_each_pair's_order": {"agree": 2, "disagree": 0, "too_close_to_tell": 4}, "mean_difference": -2.1, "mean_absolute_difference_as_percent_of_the_mean_size": 8.3, "mean_absolute_difference_in_changes_between_members_as_percent_of_their_mean_size": null}, "RPBE against r2SCAN": {"on_each_member's_sign": {"agree": 4, "disagree": 0}, "on_each_pair's_order": {"agree": 3, "disagree": 0, "too_close_to_tell": 3}, "mean_difference": -0.6, "mean_absolute_difference_as_percent_of_the_mean_size": 2.4, "mean_absolute_difference_in_changes_between_members_as_percent_of_their_mean_size": null}}}]}